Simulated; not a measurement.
{"formula": "TaNb3S6", "space_group": "P6_322", "property": "magnetic ground state among collinear orders", "method": {"name": "r²SCAN", "program": "dft", "known_error": "On insulators without a U in our tests, it told rightly whether a magnet has a net moment or is an antiferromagnet in 124 of 135, missed measured ordered moments by 0.4 μB on average, and gave an order to 9 of 22 that really have none. Its competing phases and elements may have used any of our builds. Put on one zero, their energies agreed within 0.13 meV per atom in nine of ten, but about one magnetic run in fifty ended in another state."}, "notes": ["The moments are spins alone, and a site's is that within a sphere whose radius is about 0.4 of its atom's shortest bond.", "A label such as Nb2 counts that element's sites, in the structure's order.", "The values with spin–orbit coupling rest on a further run, with no atom moved and the spins started along c. All the others leave it out.", "The magnetic orders were compared without spin–orbit coupling, which is strong on Ta, and can change which is lowest."], "caution": "Some of these results are doubtful; see the notes after them.", "structure": {"cell": {"a": 5.801, "c": 12.583}, "sites": [["Ta", "2c", "1/3", "2/3", 0.25], ["Nb", "2a", 0, 0, 0], ["Nb", "4f", "1/3", "2/3", 0.5028], ["S", "12i", -0.0027, 0.3315, 0.6252]], "relaxed_in": "r²SCAN", "starting_structure": "a guess, made by putting other elements into another crystal's structure, and relaxing or resizing it with learned potentials"}, "values": {"magnetic_order": "antiferromagnetic", "kind_of_order_is_decided_in_this_method": true, "net_moment_μB_per_formula_unit": 0.0, "site_moments_μB": {"Ta": [0.85, -0.85], "Nb2": [0.07, -0.07]}, "with_spin_orbit": {"sizes_of_spin_moments_μB": {"Ta": 0.84}}, "without_it_on_the_same_k_points": {"sizes_of_spin_moments_μB": {"Ta": 0.85}}, "list_of_orders": [{"order": "the ground state's order (spins opposed in none of the Ta–Ta pairs at 5.81 Å and all at 7.13 Å)", "energy_meV_per_magnetic_atom": -30}, {"order": "spins opposed in 2/3 of the Ta–Ta pairs at 5.81 Å and 1/3 at 7.13 Å", "energy_meV_per_magnetic_atom": -16.2}, {"order": "spins opposed in none of the Ta–Ta pairs at 5.81 Å and half at 7.13 Å", "energy_meV_per_magnetic_atom": -15.9}, {"order": "spins opposed in 2/3 of the Ta–Ta pairs at 5.81 Å and half at 7.13 Å", "energy_meV_per_magnetic_atom": -10.6}, {"order": "parallel spins", "energy_meV_per_magnetic_atom": 0}]}, "ground_state": {"method": "r²SCAN", "program": "dft", "energy_above_hull_meV_per_atom": 41}, "notes_on_the_results": {"notes": ["By their coarse meshes of k-points, the list's energies can be several meV off.", "Spins are parallel out to 5.80 Å, and opposed in all of the Ta–Ta pairs at 7.13 Å and in all at 9.19 Å. The spins form alternating (001) layers, 6.3 Å apart.", "This is the lowest state found from seven collinear starts. The list's distances and energies, per Ta, are from rougher runs with fewer k-points, on the structure relaxed from parallel spins. With the two compared states relaxed and with the full k-points, this state lies 30 meV per Ta below parallel spins. The list leaves out further states, from −4.1 up. In the list, the state at 0 is a metal.", "Without a U, the gap in r²SCAN of a compound with moments on an open d shell can be several times too narrow."]}}